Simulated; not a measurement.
{"material": "P4/mmm Ca₃BN₃(110) on R-3c AlF₃(0001)", "family": "junctions of semiconductors and insulators", "design": {"substrate": "AlF3", "film": "Ca3BN3", "fit": 1}, "method": "One abrupt interface between two stoichiometric slabs in vacuum, at 0 K, with the film strained to the substrate. Indices are on the axes of each space group's standard setting. Each crystal was relaxed beforehand in r²SCAN+rVV10 in VASP. The learned potential PET-MAD ranked its faces and endings, and with D3 chose the arrangement, and but for magnetic metals and some other magnets set the film's thinning and inner displacements and each slab's far face, which DFT holds as they are. r²SCAN+rVV10 in our DFT code (PAW, 480 eV, dipole correction) relaxed up to 6 Å on each side of the interface, and the same atoms of each slab alone, for up to three pairs of endings. The values are those of the pair with the highest work of separation less the cost of its two cuts, which is the potential's less what the bare slabs gain in DFT. Band edges are those of the unstrained bulk crystals in HSE06, plus any spin–orbit shift from r²SCAN in VASP, lined up by the atoms' potentials in each slab's middle, and followed to the interface along any field there.", "check_against_measurements": {"summary": "The valence offsets were compared with published measurements on 103 pairs, whatever face was measured, and the conduction offsets on 40, many of them derived from measured gaps. They were 0.91 and 0.93 eV off (root mean square). Half of the valence offsets were within 0.38 eV, but 19 missed by over 1 eV, and the worst by 3.9 eV. Sorted afterwards, those with a face that is said to be made neutral by a partly filled plane, or with a warning of a field, did no better than predicting no change, and those with a gap of over 6 eV were about 1.2 eV off. The work and the dipole are unchecked. About a fifth of the library was added after this comparison: most of its magnets, ordered alloys and semimetals, every crystal of over 24 atoms, and those with Pr, Nd or a noble gas.", "properties": {"valence offset": {"bar": "missed, with a mean error in a change of 0.92 eV, against a bar of 0.35 and 1.76 for predicting no change", "least_change_taken_as_resolved": "0.95 eV"}, "conduction offset": {"bar": "missed, with a mean error in a change of 0.70 eV, against a bar of 0.35 and 1.42 for predicting no change", "least_change_taken_as_resolved": "0.95 eV"}}}, "known_limit": "Our DFT code often warns that a k-mesh, which is shifted off Γ, lacks the crystal's symmetry. For 107 bulk crystals with that warning, the HSE06 gaps were within 0.1 eV of VASP's. Its effect on the slabs is untested.", "warnings": ["Nothing tests how far the two crystals would react in time, or whether this interface could be grown. Other faces, endings or oxygen contents can give very different values."], "caution": "Some of these results are doubtful; see the notes after them.", "substrate": {"formula": "AlF3", "space_group": "R-3c", "lattice_lengths_A": [4.795, 4.795, 12.48], "face": "(0001)", "cells_in_the_ending": 2, "outer_planes_before_relaxing": "F, Al at 1.0 Å, F₅ at 2.1 Å", "on_the_relaxed_bare_face": "each element's outermost atom lies at a depth of 0.0 Å for F and 1.6 Å for Al", "hse06_gap_eV": 10.75, "r2scan_rvv10_gap_without_spin_orbit_coupling_eV": 9.22, "spin_orbit_coupling_included": false, "bare_ionisation_energy_eV": 13.36, "bare_electron_affinity_eV": 2.61}, "film": {"formula": "Ca3BN3", "space_group": "P4/mmm", "lattice_lengths_A": [3.545, 3.545, 8.099], "face": "(110)", "cells_in_the_ending": 1, "outer_planes_before_relaxing": "Ca₃BN₃, Ca₃BN₃ at 2.5 Å", "on_the_relaxed_bare_face": "each element's outermost atom lies at a depth of 0.0 Å for Ca, 0.0 Å for B and 0.1 Å for N", "note": "The lattice lengths are the unstrained crystal's, and the bare levels the strained film's.", "hse06_gap_eV": 1.29, "r2scan_rvv10_gap_without_spin_orbit_coupling_eV": 0.79, "spin_orbit_coupling_included": false, "bare_ionisation_energy_eV": 2.93, "bare_electron_affinity_eV": 1.64}, "fit": "1 cell of Ca₃BN₃(110) on 2 of AlF₃(0001), with [1-10] along [11-20], in 39.8 Å² and 135 atoms; the film is strained by +2.5% and −4.3% in the plane and +0.8% along its normal", "values": {"valence_offset_eV": 7.27, "conduction_offset_eV": -2.18, "work_of_separation_J_per_m2": 1.83, "shortest_distance_across_A": 1.77, "interface_dipole_eV": -3.16, "alignment": "straddling (type I), with the lower conduction edge in Ca₃BN₃ and the higher valence edge in Ca₃BN₃"}, "standard_errors": {}, "definitions": {"valence_offset_eV": "The film's valence edge less the substrate's.", "conduction_offset_eV": "The film's conduction edge less the substrate's.", "work_of_separation_J_per_m2": "The energy to part the interface into two relaxed slabs, with the film still strained.", "shortest_distance_across_A": "The shortest distance between an atom of the substrate and one of the film.", "interface_dipole_eV": "How far joining raises the film's levels against the substrate's, from where a common vacuum level puts them."}, "search": ["the learned potential PET-MAD, with D3's dispersion, relaxed 32 placings of 2 pairs of endings, and has a work of separation of 1.85 J/m² for this one", "AlF₃(0001) is made neutral by a partly filled outer plane, and ends, before relaxing and in 2 cells of its face, in F, Al at 1.0 Å, F₅ at 2.1 Å", "Ca₃BN₃ ends, before relaxing and in one cell of its face, in Ca₃BN₃, Ca₃BN₃ at 2.5 Å"], "other_endings": ["in the same DFT with AlF₃ ending in F₃, Al₂ at 1.0 Å, F₆ at 2.1 Å, which ranks 0.59 J/m² behind: valence offset +5.94 eV, conduction offset −3.51 eV, dipole −5.58 eV and work of separation 1.30 J/m², with a bare ionisation energy of 14.45 eV for AlF₃ and N–Al nearest across (its joined cell's furthest atom, of N, moved 1.37 Å; less sure, for a rearranged joined cell and a rearranged bare slab)"], "bonding": "shortest distance across 1.77 Å (N–Al, the film's atom first); contacts within 1.17 times their covalent radii and 0.7 Å of both atoms' shortest: N–Al 2.5 per nm² at 1.77 Å, Ca–F 10.0 per nm² at 2.32–2.57 Å", "structure": {"cell_A": [[-2.398, 4.153, 0.0], [-7.193, -4.153, 0.0], [0.0, 0.0, 56.0]], "symbols": "F Al F F F F F Al Al F F F F F F Al Al F F F F F F Al Al F F F F F F Al Al F F F F F F Al Al F F F F F F Al Al F F F F F F Al Al F F F F F F Al Al F F F F F Al F Ca Ca Ca B N N N Ca Ca Ca B N N N Ca Ca Ca B N N N Ca Ca Ca B N N N Ca Ca Ca B N N N Ca Ca Ca B N N N Ca Ca Ca B N N N Ca Ca Ca B N N N Ca Ca Ca B N N N", "substrate_atoms": 72, "positions_from_the_learned_potential_A": [[-2.37, 1.57, 7.08], [-2.34, 1.44, 8.71], [-3.86, 1.64, 9.48], [-1.7, 0.05, 9.47], [-3.75, -1.42, 9.43], [-6.4, -2.19, 9.36], [-8.69, -1.43, 9.51], [-2.48, -1.36, 10.51], [-7.21, -1.46, 10.61], [-3.3, -0.19, 11.62], [-5.31, 1.41, 11.58], [-3.36, 3.02, 11.55], [-8.12, -0.23, 11.54], [-7.75, -2.79, 11.62], [-5.76, -1.04, 11.54], [-4.79, 0.04, 12.61], [-2.41, 4.12, 12.62], [-1.44, 0.24, 13.68], [-1.88, 2.75, 13.64], [-3.85, 1.14, 13.68], [-6.24, 0.28, 13.66], [-4.33, -1.38, 13.65], [-6.24, -3.06, 13.65], [-2.4, 1.38, 14.71], [-7.19, 1.38, 14.71], [-3.35, 2.5, 15.75], [-2.88, -0.0, 15.75], [-0.96, 1.66, 15.75], [-5.75, -1.66, 15.75], [-7.68, -0.0, 15.75], [-5.75, 1.66, 15.75], [-4.8, 2.77, 16.79], [-7.19, -1.38, 16.79], [-8.63, -1.11, 17.83], [-6.71, -2.77, 17.83], [-1.44, -0.27, 17.83], [-3.84, -1.11, 17.83], [-4.31, 1.38, 17.83], [-6.24, -0.27, 17.83], [-2.4, 4.15, 18.87], [-4.8, -0.0, 18.87], [-0.96, 1.11, 19.91], [-2.88, 2.77, 19.91], [-8.15, 0.27, 19.91], [-5.75, 1.11, 19.91], [-5.28, -1.38, 19.91], [-3.35, 0.27, 19.91], [-2.4, 1.38, 20.95], [-7.19, 1.38, 20.95], [-6.22, -2.56, 22.01], [-6.64, 0.0, 22.0], [-8.6, -1.68, 21.98], [-3.87, 1.67, 22.01], [-1.95, 0.01, 22.02], [-3.89, -1.6, 22.0], [-7.14, -1.41, 23.0], [-2.46, -1.37, 23.04], [-8.06, -0.28, 24.06], [-7.7, -2.81, 24.03], [-5.7, -1.14, 24.13], [-3.39, -0.14, 24.12], [-5.49, 1.41, 24.07], [-3.34, 3.0, 24.03], [-9.49, -0.03, 25.03], [-4.89, 0.09, 25.19], [-6.06, -0.24, 26.49], [-6.35, -3.05, 26.12], [-1.33, -0.0, 26.13], [-1.85, 2.55, 26.07], [-3.67, -0.64, 26.47], [-2.63, 0.97, 26.74], [-4.19, 1.5, 26.1], [-3.36, 3.35, 48.78], [-7.41, -1.76, 48.92], [-4.1, 0.15, 48.92], [-6.96, 1.27, 48.89], [-2.16, 1.27, 48.81], [-8.12, 0.59, 48.85], [-5.79, 1.95, 48.85], [-2.16, 1.27, 46.34], [-8.54, 0.35, 46.38], [-5.36, 2.2, 46.38], [-5.75, -0.8, 46.38], [-3.35, 3.35, 46.37], [-6.91, -1.48, 46.37], [-4.59, -0.12, 46.37], [-3.35, 3.35, 43.86], [-7.36, -1.74, 43.86], [-4.14, 0.13, 43.86], [-6.95, 1.27, 43.86], [-2.15, 1.27, 43.86], [-8.1, 0.59, 43.86], [-5.79, 1.96, 43.86], [-2.15, 1.27, 41.34], [-8.56, 0.34, 41.34], [-5.34, 2.21, 41.34], [-5.75, -0.8, 41.34], [-3.35, 3.35, 41.34], [-6.91, -1.49, 41.33], [-4.59, -0.11, 41.34], [-3.35, 3.35, 38.81], [-7.36, -1.74, 38.81], [-4.14, 0.13, 38.81], [-6.95, 1.27, 38.81], [-2.15, 1.27, 38.81], [-8.1, 0.59, 38.81], [-5.79, 1.96, 38.81], [-2.15, 1.27, 36.29], [-8.56, 0.34, 36.28], [-5.34, 2.21, 36.28], [-5.75, -0.8, 36.29], [-3.35, 3.35, 36.28], [-6.91, -1.49, 36.28], [-4.59, -0.11, 36.28], [-3.35, 3.35, 33.76], [-7.36, -1.74, 33.76], [-4.14, 0.13, 33.76], [-6.95, 1.27, 33.76], [-2.15, 1.27, 33.76], [-8.1, 0.59, 33.76], [-5.79, 1.96, 33.76], [-2.18, 1.26, 31.25], [-8.52, 0.35, 31.19], [-5.39, 2.18, 31.28], [-5.71, -0.78, 31.33], [-3.37, 3.35, 31.2], [-6.86, -1.46, 31.36], [-4.55, -0.1, 31.32], [-3.34, 3.37, 28.87], [-7.37, -1.79, 27.88], [-4.48, -0.05, 28.74], [-7.27, 1.07, 28.86], [-2.41, 1.16, 28.47], [-8.42, 0.38, 28.78], [-6.15, 1.75, 29.08]], "relaxed_positions_A": [[-2.37, 1.57, 7.08], [-2.34, 1.44, 8.71], [-3.86, 1.64, 9.48], [-1.7, 0.05, 9.47], [-3.75, -1.42, 9.43], [-6.4, -2.19, 9.36], [-8.69, -1.43, 9.51], [-2.48, -1.36, 10.51], [-7.21, -1.46, 10.61], [-3.3, -0.19, 11.62], [-5.31, 1.41, 11.58], [-3.36, 3.02, 11.55], [-8.12, -0.23, 11.54], [-7.75, -2.79, 11.62], [-5.76, -1.04, 11.54], [-4.79, 0.04, 12.61], [-2.41, 4.12, 12.62], [-1.44, 0.24, 13.68], [-1.88, 2.75, 13.64], [-3.85, 1.14, 13.68], [-6.24, 0.28, 13.66], [-4.33, -1.38, 13.65], [-6.24, -3.06, 13.65], [-2.4, 1.38, 14.71], [-7.19, 1.38, 14.71], [-3.35, 2.5, 15.75], [-2.88, 0.0, 15.75], [-0.96, 1.66, 15.75], [-5.75, -1.66, 15.75], [-7.68, 0.0, 15.75], [-5.75, 1.66, 15.75], [-4.8, 2.77, 16.79], [-7.19, -1.38, 16.79], [-8.63, -1.11, 17.83], [-6.71, -2.77, 17.83], [-1.44, -0.27, 17.83], [-3.84, -1.11, 17.83], [-4.31, 1.38, 17.83], [-6.24, -0.27, 17.83], [-2.4, 4.15, 18.87], [-4.8, 0.0, 18.87], [-0.96, 1.11, 19.91], [-2.88, 2.77, 19.91], [-8.15, 0.27, 19.91], [-5.75, 1.11, 19.91], [-5.28, -1.38, 19.91], [-3.35, 0.27, 19.91], [-2.4, 1.38, 20.95], [-7.19, 1.38, 20.95], [-6.23, -2.52, 21.99], [-6.68, -0.01, 21.98], [-8.62, -1.64, 21.97], [-3.87, 1.66, 21.98], [-1.95, 0.01, 22.02], [-3.87, -1.63, 21.99], [-7.16, -1.4, 23.02], [-2.44, -1.39, 23.05], [-8.08, -0.28, 24.07], [-7.7, -2.81, 23.98], [-5.72, -1.17, 24.12], [-3.4, -0.27, 24.15], [-5.42, 1.34, 24.03], [-3.32, 3.01, 23.99], [-9.54, -0.01, 25.04], [-4.89, 0.05, 25.19], [-6.16, -0.13, 26.38], [-6.45, -3.01, 26.12], [-1.47, 0.11, 26.0], [-1.89, 2.67, 26.12], [-3.77, -0.56, 26.6], [-2.69, 1.05, 26.81], [-4.14, 1.59, 25.98], [-3.22, 3.44, 48.98], [-7.28, -1.67, 49.12], [-3.97, 0.25, 49.12], [-6.82, 1.36, 49.1], [-2.03, 1.36, 49.01], [-7.99, 0.68, 49.05], [-5.66, 2.04, 49.05], [-2.02, 1.37, 46.54], [-8.4, 0.45, 46.59], [-5.23, 2.29, 46.59], [-5.62, -0.71, 46.58], [-3.22, 3.44, 46.57], [-6.78, -1.38, 46.57], [-4.45, -0.03, 46.57], [-3.22, 3.44, 44.07], [-7.22, -1.64, 44.06], [-4.01, 0.23, 44.06], [-6.81, 1.37, 44.06], [-2.02, 1.37, 44.06], [-7.97, 0.68, 44.06], [-5.66, 2.06, 44.06], [-2.02, 1.37, 41.54], [-8.42, 0.44, 41.54], [-5.21, 2.3, 41.54], [-5.62, -0.71, 41.54], [-3.22, 3.45, 41.54], [-6.77, -1.4, 41.54], [-4.46, -0.02, 41.54], [-3.22, 3.44, 39.01], [-7.22, -1.64, 39.01], [-4.01, 0.23, 39.01], [-6.81, 1.37, 39.01], [-2.02, 1.37, 39.01], [-7.97, 0.68, 39.01], [-5.66, 2.06, 39.01], [-2.02, 1.37, 36.49], [-8.42, 0.44, 36.49], [-5.21, 2.3, 36.49], [-5.62, -0.71, 36.49], [-3.22, 3.45, 36.49], [-6.77, -1.4, 36.49], [-4.46, -0.02, 36.49], [-3.22, 3.44, 33.96], [-7.22, -1.64, 33.96], [-4.01, 0.23, 33.96], [-6.81, 1.37, 33.96], [-2.02, 1.37, 33.96], [-7.97, 0.68, 33.96], [-5.66, 2.06, 33.96], [-2.0, 1.39, 31.48], [-8.39, 0.46, 31.33], [-5.25, 2.27, 31.49], [-5.6, -0.7, 31.54], [-3.24, 3.44, 31.32], [-6.75, -1.37, 31.57], [-4.42, -0.02, 31.51], [-3.22, 3.47, 29.0], [-7.32, -1.66, 27.81], [-4.33, 0.0, 29.04], [-7.14, 1.16, 28.98], [-2.34, 1.23, 28.54], [-8.31, 0.5, 28.85], [-6.0, 1.81, 29.26]], "largest_force_eV_per_A": 0.049}, "notes_on_the_results": {"warnings": ["AlF₃'s bare levels, and so the dipole, are those of its partly filled plane, and may be far from a real surface's. So may the line-up, where the crystals hardly bond.", "The joined cell has rearranged, moving an atom of F in AlF₃ by 2.5 Å, and another search could end elsewhere.", "Alone, the slab of AlF₃ has rearranged, moving an atom of F by 1.5 Å. Its bare levels are that slab's, and the work is measured against it."]}, "run_times": ["structure search with the learned potential PET-MAD and D3 (135 atoms): 694 s on 16 vCPUs (AMD EPYC).", "r²SCAN+rVV10 potentials and edges of a bulk crystal in our DFT code, 2 runs (7 to 8 atoms): 4 to 9 s each on 16 vCPUs (AMD EPYC).", "HSE06 band edges of a bulk crystal in our DFT code, 2 runs (7 to 8 atoms): 10 to 16 s each on 16 vCPUs (Intel Xeon).", "r²SCAN+rVV10 relaxation of a slab in our DFT code, 6 runs (63 to 135 atoms): 52 to 1,589 s each on 16 vCPUs (Intel Xeon).", "r²SCAN+rVV10 single point of a slab in our DFT code, 5 runs (63 to 135 atoms): 55 to 337 s each on 16 vCPUs (Intel Xeon)."]}